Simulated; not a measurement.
{"material": "Pbca HfO₂(010) on Ibam Ba₂ZnBi₂(010)", "family": "junctions of semiconductors and insulators", "design": {"substrate": "Ba2ZnBi2", "film": "HfO2 Pbca", "fit": 1}, "method": "One abrupt interface between two stoichiometric slabs in vacuum, at 0 K, with the film strained to the substrate. Indices are on the axes of each space group's standard setting. Each crystal was relaxed beforehand in r²SCAN+rVV10 in VASP. The learned potential PET-MAD ranked its faces and endings, and with D3 chose the arrangement, and but for magnetic metals and some other magnets set the film's thinning and inner displacements and each slab's far face, which DFT holds as they are. r²SCAN+rVV10 in our DFT code (PAW, 480 eV, dipole correction) relaxed up to 6 Å on each side of the interface, and the same atoms of each slab alone, for up to three pairs of endings. The values are those of the pair with the highest work of separation less the cost of its two cuts, which is the potential's less what the bare slabs gain in DFT. Band edges are those of the unstrained bulk crystals in HSE06, plus any spin–orbit shift from r²SCAN in VASP, lined up by the atoms' potentials in each slab's middle, and followed to the interface along any field there.", "check_against_measurements": {"summary": "The valence offsets were compared with published measurements on 103 pairs, whatever face was measured, and the conduction offsets on 40, many of them derived from measured gaps. They were 0.91 and 0.93 eV off (root mean square). Half of the valence offsets were within 0.38 eV, but 19 missed by over 1 eV, and the worst by 3.9 eV. Sorted afterwards, those with a face that is said to be made neutral by a partly filled plane, or with a warning of a field, did no better than predicting no change, and those with a gap of over 6 eV were about 1.2 eV off. The work and the dipole are unchecked. About a fifth of the library was added after this comparison: most of its magnets, ordered alloys and semimetals, every crystal of over 24 atoms, and those with Pr, Nd or a noble gas.", "properties": {"valence offset": {"bar": "missed, with a mean error in a change of 0.92 eV, against a bar of 0.35 and 1.76 for predicting no change", "least_change_taken_as_resolved": "0.95 eV"}, "conduction offset": {"bar": "missed, with a mean error in a change of 0.70 eV, against a bar of 0.35 and 1.42 for predicting no change", "least_change_taken_as_resolved": "0.95 eV"}}}, "known_limit": "Our DFT code often warns that a k-mesh, which is shifted off Γ, lacks the crystal's symmetry. For 107 bulk crystals with that warning, the HSE06 gaps were within 0.1 eV of VASP's. Its effect on the slabs is untested.", "warnings": ["Spin–orbit coupling may close or invert Ba₂ZnBi₂'s gap, which these edges don't allow for, so they may be out by a few tenths of an eV.", "Nothing tests how far the two crystals would react in time, or whether this interface could be grown. Other faces, endings or oxygen contents can give very different values."], "substrate": {"formula": "Ba2ZnBi2", "space_group": "Ibam", "lattice_lengths_A": [7.304, 14.387, 7.094], "face": "(010)", "cells_in_the_ending": 1, "outer_planes_before_relaxing": "Ba₂, Bi₂ at 0.3 Å, Zn₂ at 1.9 Å", "on_the_relaxed_bare_face": "each element's outermost atom lies at a depth of 0.0 Å for Ba, 0.2 Å for Bi and 1.9 Å for Zn", "hse06_gap_eV": 0.03, "r2scan_rvv10_gap_without_spin_orbit_coupling_eV": 0.37, "spin_orbit_coupling_included": true, "bare_ionisation_energy_eV": 2.59, "bare_electron_affinity_eV": 2.56}, "film": {"formula": "HfO2", "space_group": "Pbca", "lattice_lengths_A": [5.037, 9.968, 5.214], "face": "(010)", "cells_in_the_ending": 1, "outer_planes_before_relaxing": "O₂, Hf₂ at 0.9 Å, O₂ at 1.8 Å, O₂ at 2.3 Å", "on_the_relaxed_bare_face": "each element's outermost atom lies at a depth of 0.0 Å for O and 1.0 Å for Hf", "note": "The lattice lengths are the unstrained crystal's, and the bare levels the strained film's.", "hse06_gap_eV": 6.01, "r2scan_rvv10_gap_without_spin_orbit_coupling_eV": 4.88, "spin_orbit_coupling_included": true, "bare_ionisation_energy_eV": 8.72, "bare_electron_affinity_eV": 2.71}, "fit": "2 cells of HfO₂(010) on 1 of Ba₂ZnBi₂(010), with [101] along [001], in 51.8 Å² and 136 atoms; the film is strained by +1.6% and −2.9% in the plane and +0.8% along its normal", "values": {"valence_offset_eV": -5.08, "conduction_offset_eV": 0.9, "work_of_separation_J_per_m2": 1.13, "shortest_distance_across_A": 2.55, "interface_dipole_eV": 1.05, "alignment": "straddling (type I), with the lower conduction edge in Ba₂ZnBi₂ and the higher valence edge in Ba₂ZnBi₂"}, "standard_errors": {}, "definitions": {"valence_offset_eV": "The film's valence edge less the substrate's.", "conduction_offset_eV": "The film's conduction edge less the substrate's.", "work_of_separation_J_per_m2": "The energy to part the interface into two relaxed slabs, with the film still strained.", "shortest_distance_across_A": "The shortest distance between an atom of the substrate and one of the film.", "interface_dipole_eV": "How far joining raises the film's levels against the substrate's, from where a common vacuum level puts them."}, "search": ["the learned potential PET-MAD, with D3's dispersion, relaxed 32 placings, and has a work of separation of 1.22 J/m² for this one", "Ba₂ZnBi₂ ends, before relaxing and in one cell of its face, in Ba₂, Bi₂ at 0.3 Å, Zn₂ at 1.9 Å", "HfO₂ ends, before relaxing and in one cell of its face, in O₂, Hf₂ at 0.9 Å, O₂ at 1.8 Å, O₂ at 2.3 Å"], "other_endings": [], "bonding": "shortest distance across 2.55 Å (O–Ba, the film's atom first); contacts within 1.17 times their covalent radii and 0.7 Å of both atoms' shortest: O–Ba 7.7 per nm² at 2.55–2.71 Å, Hf–Bi 1.9 per nm² at 3.42 Å", "structure": {"cell_A": [[7.094, 0.0, 0.0], [0.0, 7.304, 0.0], [0.0, 0.0, 60.48]], "symbols": "Ba Ba Bi Bi Zn Zn Bi Bi Ba Ba Ba Ba Bi Bi Zn Zn Bi Bi Ba Ba Ba Ba Bi Bi Zn Zn Bi Bi Ba Ba Ba Ba Bi Bi Zn Zn Bi Bi Ba Ba O O Hf Hf O O O O Hf Hf O O O O Hf Hf O O O O Hf Hf O O O O Hf Hf O O O O Hf Hf O O O O Hf Hf O O O O Hf Hf O O O O Hf Hf O O O O Hf Hf O O O O Hf Hf O O O O Hf Hf O O O O Hf Hf O O O O Hf Hf O O O O Hf Hf O O O O Hf Hf O O", "substrate_atoms": 40, "positions_from_the_learned_potential_A": [[3.54, 5.75, 6.68], [0.0, 1.57, 6.68], [7.09, 5.17, 6.93], [3.55, 2.15, 6.93], [5.32, 3.66, 8.59], [1.77, 3.66, 8.59], [0.0, 2.12, 10.18], [3.55, 5.18, 10.18], [3.55, 1.51, 10.54], [0.0, 5.79, 10.54], [7.09, 2.14, 13.84], [3.55, 5.16, 13.84], [3.55, 1.53, 14.16], [0.0, 5.78, 14.16], [1.77, 0.0, 15.79], [5.32, 0.0, 15.79], [3.55, 5.78, 17.41], [7.09, 1.53, 17.41], [0.0, 5.16, 17.73], [3.55, 2.14, 17.73], [3.55, 5.79, 21.03], [7.09, 1.51, 21.03], [0.0, 5.18, 21.36], [3.55, 2.12, 21.36], [5.32, 3.65, 22.98], [1.77, 3.65, 22.98], [7.09, 2.12, 24.6], [3.55, 5.18, 24.6], [3.55, 1.51, 24.93], [0.0, 5.79, 24.93], [7.08, 2.11, 28.34], [3.54, 5.15, 28.25], [3.52, 1.46, 28.54], [7.09, 5.8, 28.51], [1.74, 7.25, 30.27], [5.3, 7.26, 30.25], [3.57, 5.73, 31.81], [7.06, 1.41, 32.0], [7.06, 5.14, 32.08], [3.46, 2.1, 32.09], [3.14, 4.18, 53.77], [4.24, 6.67, 53.8], [2.78, 5.85, 52.77], [5.89, 6.33, 52.76], [2.45, 0.64, 51.93], [4.36, 2.33, 51.94], [4.25, 6.0, 51.34], [2.46, 4.17, 51.34], [4.11, 0.7, 50.48], [0.87, 0.39, 50.48], [3.41, 2.39, 49.53], [2.52, 6.95, 49.52], [4.28, 5.11, 48.73], [5.15, 0.55, 48.71], [2.6, 5.88, 47.77], [5.9, 6.14, 47.77], [0.69, 6.06, 46.83], [2.54, 0.52, 46.84], [6.08, 0.51, 46.38], [4.22, 6.06, 46.37], [4.17, 0.69, 45.44], [0.87, 0.43, 45.44], [2.48, 1.47, 44.49], [1.6, 6.03, 44.5], [3.38, 4.2, 43.69], [4.26, 6.95, 43.69], [2.64, 5.91, 42.74], [5.94, 6.17, 42.75], [2.45, 0.58, 41.82], [4.3, 2.34, 41.81], [4.32, 5.99, 41.35], [2.46, 4.24, 41.36], [4.12, 0.66, 40.42], [0.82, 0.4, 40.42], [3.39, 2.38, 39.44], [2.51, 6.96, 39.42], [4.28, 5.14, 38.65], [5.18, 0.56, 38.62], [2.61, 5.88, 37.72], [5.88, 6.18, 37.72], [0.69, 6.03, 36.8], [2.45, 0.52, 36.75], [6.09, 0.48, 36.18], [4.21, 6.07, 36.22], [4.1, 0.77, 35.46], [0.93, 0.31, 35.22], [2.53, 0.89, 34.23], [1.2, 5.86, 34.32], [6.69, 0.53, 53.77], [0.7, 3.01, 53.8], [6.33, 2.2, 52.77], [2.34, 2.67, 52.76], [6.0, 4.29, 51.93], [0.81, 5.99, 51.94], [0.71, 2.34, 51.34], [6.01, 0.52, 51.34], [0.56, 4.36, 50.48], [4.42, 4.04, 50.48], [6.95, 6.04, 49.53], [6.07, 3.3, 49.52], [0.74, 1.45, 48.73], [1.6, 4.2, 48.71], [6.14, 2.23, 47.77], [2.35, 2.49, 47.77], [4.24, 2.41, 46.83], [6.09, 4.17, 46.84], [2.53, 4.16, 46.38], [0.67, 2.41, 46.37], [0.63, 4.35, 45.44], [4.41, 4.09, 45.44], [6.03, 5.12, 44.49], [5.15, 2.38, 44.5], [6.93, 0.55, 43.69], [0.71, 3.3, 43.69], [6.19, 2.26, 42.74], [2.4, 2.52, 42.75], [6.0, 4.23, 41.82], [0.76, 5.99, 41.81], [0.77, 2.34, 41.35], [6.01, 0.58, 41.36], [0.58, 4.31, 40.42], [4.37, 4.05, 40.42], [6.95, 6.03, 39.44], [6.06, 3.29, 39.43], [0.75, 1.47, 38.65], [1.62, 4.21, 38.61], [6.18, 2.2, 37.72], [2.33, 2.48, 37.72], [4.25, 2.35, 36.82], [6.02, 4.17, 36.87], [2.56, 4.12, 36.24], [0.66, 2.4, 36.21], [0.57, 4.4, 35.55], [4.51, 4.02, 35.44], [6.08, 4.52, 34.33], [4.59, 2.38, 34.33]], "relaxed_positions_A": [[3.54, 5.75, 6.68], [0.0, 1.57, 6.68], [7.09, 5.17, 6.93], [3.55, 2.15, 6.93], [5.32, 3.66, 8.59], [1.77, 3.66, 8.59], [0.0, 2.12, 10.18], [3.55, 5.18, 10.18], [3.55, 1.51, 10.54], [0.0, 5.79, 10.54], [7.09, 2.14, 13.84], [3.55, 5.16, 13.84], [3.55, 1.53, 14.16], [0.0, 5.78, 14.16], [1.77, 0.0, 15.79], [5.32, 0.0, 15.79], [3.55, 5.78, 17.41], [7.09, 1.53, 17.41], [0.0, 5.16, 17.73], [3.55, 2.14, 17.73], [3.55, 5.79, 21.03], [7.09, 1.51, 21.03], [0.0, 5.18, 21.36], [3.55, 2.12, 21.36], [5.32, 3.65, 22.98], [1.77, 3.65, 22.98], [7.09, 2.12, 24.6], [3.55, 5.18, 24.6], [3.55, 1.51, 24.93], [0.0, 5.79, 24.93], [7.12, 2.09, 28.28], [3.58, 5.18, 28.28], [3.58, 1.47, 28.54], [7.15, 5.8, 28.53], [1.79, 7.31, 30.29], [5.34, 7.29, 30.25], [3.63, 5.9, 32.02], [7.08, 1.43, 31.97], [7.12, 5.16, 32.0], [3.49, 2.22, 31.99], [3.11, 4.16, 53.65], [4.21, 6.65, 53.69], [2.75, 5.83, 52.65], [5.86, 6.31, 52.64], [2.42, 0.62, 51.82], [4.33, 2.32, 51.82], [4.22, 5.98, 51.22], [2.43, 4.16, 51.22], [4.07, 0.69, 50.36], [0.84, 0.37, 50.36], [3.37, 2.37, 49.41], [2.49, 6.94, 49.4], [4.25, 5.09, 48.61], [5.12, 0.53, 48.59], [2.56, 5.86, 47.65], [5.87, 6.12, 47.65], [0.66, 6.05, 46.71], [2.51, 0.5, 46.72], [6.05, 0.49, 46.26], [4.19, 6.04, 46.25], [4.14, 0.68, 45.32], [0.84, 0.42, 45.33], [2.45, 1.45, 44.38], [1.57, 6.01, 44.38], [3.35, 4.19, 43.57], [4.23, 6.93, 43.58], [2.61, 5.89, 42.63], [5.91, 6.15, 42.63], [2.42, 0.56, 41.7], [4.27, 2.32, 41.69], [4.28, 5.97, 41.23], [2.43, 4.22, 41.24], [4.09, 0.64, 40.3], [0.79, 0.38, 40.3], [3.34, 2.35, 39.36], [2.47, 6.92, 39.34], [4.24, 5.12, 38.57], [5.13, 0.54, 38.54], [2.59, 5.87, 37.59], [5.84, 6.17, 37.61], [0.64, 6.02, 36.75], [2.44, 0.49, 36.66], [6.06, 0.49, 36.13], [4.2, 6.06, 36.16], [4.05, 0.73, 35.27], [0.87, 0.37, 35.1], [2.42, 1.21, 34.23], [1.26, 5.92, 34.29], [6.66, 0.51, 53.65], [0.66, 3.0, 53.69], [6.3, 2.18, 52.65], [2.31, 2.66, 52.64], [5.97, 4.28, 51.82], [0.78, 5.97, 51.82], [0.67, 2.33, 51.22], [5.98, 0.5, 51.22], [0.53, 4.34, 50.36], [4.38, 4.02, 50.36], [6.92, 6.02, 49.41], [6.03, 3.28, 49.4], [0.7, 1.44, 48.61], [1.57, 4.18, 48.59], [6.11, 2.21, 47.65], [2.32, 2.47, 47.65], [4.2, 2.39, 46.71], [6.06, 4.15, 46.72], [2.5, 4.14, 46.26], [0.64, 2.39, 46.25], [0.59, 4.33, 45.32], [4.38, 4.07, 45.33], [6.0, 5.1, 44.38], [5.12, 2.36, 44.38], [6.89, 0.53, 43.57], [0.68, 3.28, 43.58], [6.16, 2.24, 42.63], [2.37, 2.5, 42.63], [5.96, 4.21, 41.7], [0.73, 5.97, 41.69], [0.74, 2.32, 41.23], [5.98, 0.57, 41.24], [0.55, 4.3, 40.3], [4.34, 4.04, 40.3], [6.88, 6.0, 39.37], [6.01, 3.24, 39.36], [0.7, 1.43, 38.55], [1.58, 4.17, 38.52], [6.13, 2.19, 37.6], [2.31, 2.46, 37.59], [4.21, 2.33, 36.69], [5.98, 4.16, 36.77], [2.55, 4.13, 36.17], [0.62, 2.42, 36.18], [0.56, 4.42, 35.48], [4.5, 4.01, 35.29], [6.1, 4.6, 34.27], [4.71, 2.35, 34.24]], "largest_force_eV_per_A": 0.033}, "run_times": ["structure search with the learned potential PET-MAD and D3 (136 atoms): 392 s on 16 vCPUs (AMD EPYC).", "r²SCAN+rVV10 potentials and edges of a bulk crystal in our DFT code, 2 runs (10 to 24 atoms): 12 to 13 s each on 16 vCPUs (AMD EPYC, Intel Xeon).", "HSE06 band edges of a bulk crystal in our DFT code (10 atoms): 21 s on 16 vCPUs (AMD EPYC).", "HSE06 band edges of a bulk crystal in our DFT code (24 atoms): 25 s on 60 vCPUs (AMD EPYC).", "r²SCAN+rVV10 relaxation of a slab in our DFT code, 3 runs (40 to 136 atoms): 45 to 564 s each on 16 vCPUs (AMD EPYC, Intel Xeon).", "r²SCAN+rVV10 single point of a slab in our DFT code, 3 runs (40 to 136 atoms): 52 to 257 s each on 16 vCPUs (AMD EPYC, Intel Xeon)."]}